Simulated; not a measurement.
{"formula": "AgAtCl5", "space_group": "P-1", "property": "orbital make-up of the electronic states", "method": {"name": "r²SCAN+rVV10, with Löwdin's projections of the states", "program": "our DFT code", "known_error": "In our tests on 61 crystals, our DFT code and VASP agreed within 0.05 eV on a centre and 1 point on a share nine times in ten, but another choice of orbitals often changes a share by 10 to 60% of itself, and typically moves a centre by 0.1 eV, or by 0.3 for an early metal's d and 0.7 for a metal's p."}, "notes": ["Our DFT code projects the states on free atoms' orbitals, made orthogonal by Löwdin's method, and our own script averages over energy, so counts and shares are approximate.", "A shell's centre is the mean energy of the middle 80% of its filled states, over all its element's atoms, and its marks are the means around their 10% and 90% points. Its count includes its share of the bonds, so a formally empty shell has one too.", "Energies are from the valence-band top, and states are counted down to −12 eV, or −17 for At 6p and Cl 3p. A shell may have gaps between its marks, so its centre is a mean and needn't be a level. Weight in a distant band can pull a mark far out, and the centre too.", "The shares of the highest filled and the lowest empty state are means over any states that are degenerate with them. Those within 0.3 eV can differ, since a flatter band nearby can outweigh that state.", "The rest of the states lies in shells that aren't named, such as most elements' outer s, or in no orbital, as between the atoms. Most metals' empty p shells aren't projected on, so their neighbours' counts and shares take in part of that weight.", "These states are calculated without spin–orbit coupling, which would split At 6p, and could mix or swap the make-up of the band edges.", "The remaining notes are on the crystal's structure and ground state.", "Nearly all the compounds of At from which the hull is built are copies of like elements' compounds, so a missing competing phase is likelier than usual.", "Spin–orbit coupling, left out unless a result names it, is strong in At. In our r²SCAN tests it raised four astatides' formation energies by 0.2 eV per At atom, lowered KAtF₄'s by as much, and narrowed the astatides' gaps by up to 0.9 eV.", "The ground state's two gaps alone don't show whether spin–orbit coupling has inverted the bands.", "r²SCAN+rVV10 can choose the wrong magnetic order, or give one to a crystal that really has none."], "caution": "The crystal's structure or ground state is in some doubt; see the notes after the results.", "values": {"filled_shells": {"Ag 4d": {"electrons_per_atom": 9.5, "centre_eV": -3.56, "lower_mark_eV": -5.1, "upper_mark_eV": -1.5}, "At 6p": {"electrons_per_atom": 3.8, "centre_eV": null, "lower_mark_eV": null, "upper_mark_eV": -0.6}, "Cl 3p": {"electrons_per_atom": 5.4, "centre_eV": -2.47, "lower_mark_eV": -5.0, "upper_mark_eV": -1.1}}, "shares_within_0.3_eV_of_the_valence_band_top_percent": {"Cl 3p": 60, "Ag 4d": 22, "At 6p": 16, "the rest": 2}, "shares_within_0.3_eV_of_the_conduction_band_bottom_percent": {"Cl 3p": 61, "Ag 4d": 32, "At 6p": 4, "the rest": 3}, "shares_of_the_highest_filled_state_percent": {"Cl 3p": 64, "Ag 4d": 23, "At 6p": 11, "the rest": 2}, "shares_of_the_lowest_empty_state_percent": {"Cl 3p": 58, "Ag 4d": 34, "At 6p": 5, "the rest": 3}}, "structure": {"cell": {"a": 7.851, "b": 8.297, "c": 8.395, "alpha": 113.77, "beta": 109.95, "gamma": 91.01}, "sites": [["Ag", "1a", 0, 0, 0], ["Ag", "1g", 0, 0.5, 0.5], ["At", "2i", 0.2642, 0.4979, 0.1502], ["Cl", "2i", 0.0281, 0.8136, 0.7043], ["Cl", "2i", 0.2287, 0.8162, 0.2124], ["Cl", "2i", 0.2321, 0.4155, 0.8158], ["Cl", "2i", 0.3022, 0.5809, 0.5031], ["Cl", "2i", 0.3091, 0.1656, 0.0959]], "relaxed_in": "r²SCAN+rVV10", "starting_structure": "a guess, made by putting other elements into another crystal's structure, with its cell estimated from like compounds, by learned potentials and a fit to DFT's volumes"}, "ground_state": {"method": "r²SCAN+rVV10", "program": "our DFT code", "energy_above_hull_meV_per_atom": 40, "magnetic_order": "ferrimagnetic"}, "notes_on_the_results": {"notes": ["Part of At 6p lies far down, among the s bands, which pull its lower mark down to −9.2 eV, and can pull its centre too, which comes out at −3.82 eV, so neither is given as a value.", "The remaining notes are on the crystal's structure and ground state.", "In r²SCAN+rVV10, a gap as narrow as this crystal's is often half the real one, or less."]}, "run_times": {"this_property": ["Our DFT code, r²SCAN+rVV10 single point with density of states (14 atoms, 4×4×4 k-mesh, 8×8×8 k-mesh for the density of states, spin-polarised): 5.8 min on 16 vCPUs (Intel Xeon)."]}}